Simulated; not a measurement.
{"reaction": "RhCl3 + (CH3)2NNH2 → Rh(CH3N(CH3)NH)Cl2 + HCl", "what": "Protolysis in the gas: the CH3N(CH3)NH of (CH3)2NNH2 takes the place of Cl on Rh, and that leaves with its H.", "about": "One reaction of two uncharged molecules in the gas. The first is a precursor for atomic layer or chemical vapour deposition, a fragment of one or the product of its earlier exchanges, and the other a co-reactant, etchant, by-product or radical that it may meet. Such reactions run where doses overlap, and are only analogues of those on a surface. The reaction was listed by rule, so the same pair may react faster in another way, and its molecules may never have been made. Each is taken as a monomer, though some, such as BH3 and many of Al's, dimerise. Formulas show which atoms are joined, and no multiple bonds.", "method": {"program": "PySCF 2.15.1, in Gaussian basis sets with density fitting. Elements beyond Kr have scalar-relativistic core potentials, and lighter ones no relativity.", "search": "The learned potential OrbMol-v2 searched each molecule's shapes, conformers and spins. It sought the path from random guesses with the bonds half made, and by drawing the free molecules together, and followed each saddle down on both sides. Isomers of one complex are taken to interconvert freely.", "structures": "The lowest few forms of each molecule and the lowest path's saddles were relaxed in ωB97X-D3(BJ), in def2-TZVP with def2-SVP on C and H. So were that path's intermediates, and the reactants' complex and the deepest one where the potential binds them by over 34 kJ/mol, in one whole spin. That functional also gave the harmonic vibrations (by finite differences), the dipoles, the Mayer bond orders and the Hirshfeld charges, whose free atoms are spherical, spin-restricted Hartree–Fock ones.", "energies": "Single points on those structures in def2-TZVPD, with no counterpoise correction. ωB97M-V is the main method, and each molecule has the spin that is lowest in it. Open shells are unrestricted, and so is a singlet saddle, pair's complex or molecule with a partly filled d shell, where ωB97X-D3(BJ) finds that lower. Those states were tested for stability only in that functional, from which the others start. The d⁰ molecules of Cr, Ru and Os were tested too, unless a doubt says otherwise, but are taken as open shells only where all four functionals prefer that by 8 kJ/mol or more, since exact exchange favours it. Other singlet molecules are restricted and untested. r²SCAN has no exact exchange, and usually puts barriers too low. Spin–orbit coupling is left out, but for the levels of free O, OH and halogen atoms, which are from separate first-order PBE0 runs in our DFT code.", "CCSD(T)": "On restricted Hartree–Fock orbitals with a frozen core, in def2-TZVPP, plus MP2's change on going to def2-QZVPP. It isn't extrapolated to a complete basis. Transition metals' outer s and p shells, and the d shells of Ga to Br and In to I, are correlated in these valence bases with no counterpoise correction, which overbinds their saddles and complexes (by up to 26 kJ/mol, or 39%, in a few tests in MP2).", "thermal_terms": "Ideal gases at 1 bar, of rigid rotors with unscaled harmonic vibrations, each in one conformer. The entropy of modes under about 100 cm⁻¹ is damped by Grimme's formula. All the methods share these terms.", "rates": "Transition-state theory from the free reactants over each saddle, with Eckart's tunnelling. That is in series with their meeting, as hard spheres 5 Å across, and with the products' parting, by detailed balance with such a meeting (or for a single product, with its falling apart at kT/h). They're forward rates, in the limit of high pressure, with any complex in a steady state. An error of 10 kJ/mol changes one eightfold at 300 °C. The shared entropies' error can be tenfold too, and isn't in the spread."}, "known_errors": ["Against measurements on small molecules, ωB97M-V missed three of our five marks. Its reaction enthalpies are off by 7 kJ/mol on average (8%) in 27 cases with no transition metal, which passed, and by 20 (24%) in 14 with one, which missed. Its 16 rates of abstraction are off threefold on average, which passed. Its 12 other rates are off twentyfold, and their changes between like cases by 106%, which missed. The worst are its only two of transition metals: Ti(NMe2)4 with NH3 is ten million times too slow, for no known reason, and Fe(CO)4 with H2, which changes spin, 20,000 times too fast. Its 20 activation energies are off by 7 kJ/mol (42%), which missed. In that order CCSD(T), which lacks that Ti case, is off by 6%, 16%, elevenfold, eightfold and 21%. Four more cases have no calculated rate. Nearly all the rates are of silanes and germanes, and none is of Mo, W, Ru, Rh or Ir, nor of an exchange between centres, a silylation, an addition to an oxo or a transfer of O.", "In 47 random cases with a rate, most of them small, a separate search from other random starts gave one over ten times higher in 1 (2%), by 300,000 times, and over ten times lower in 2.", "DFT refines only the potential's lowest saddle for a stage, unless that fails. "], "molecules": {"RhCl3": {"spin": "singlet", "other_spins_over_it_kJ_mol": {"triplet": {"ωB97M-V": 8.6, "PW6B95-D3(BJ)": -3.1, "PBE0-D3(BJ)": -10.5, "r²SCAN-D4": -22.6}, "quintet": {"ωB97M-V": 30.4, "PW6B95-D3(BJ)": 22.2, "PBE0-D3(BJ)": 11.1, "r²SCAN-D4": -10.9}}, "reacting_bonds": ["Rh–Cl 2.16 Å, order 1.09"], "charges_e": ["Rh +0.47"], "dipole_D": 2.44, "symmetry_number": 3}, "(CH3)2NNH2": {"spin": "singlet", "reacting_bonds": ["H–N 1.01 Å, order 0.99"], "dipole_D": 1.7, "symmetry_number": 1}, "Rh(CH3N(CH3)NH)Cl2": {"spin": "singlet", "other_spins_over_it_kJ_mol": {"triplet": {"ωB97M-V": 25.7, "PW6B95-D3(BJ)": 24.6, "PBE0-D3(BJ)": 15.4, "r²SCAN-D4": 4.3}}, "reacting_bonds": ["Rh–N 1.95 Å, order 0.91; summed over that group's 2 donor atoms, 1.46"], "charges_e": ["Rh +0.35"], "dipole_D": 8.65, "symmetry_number": 1}, "HCl": {"spin": "singlet", "reacting_bonds": ["H–Cl 1.28 Å, order 0.99"], "dipole_D": 1.26, "symmetry_number": 1}}, "reaction_enthalpy_at_298_K_kJ_mol": {"ωB97M-V": -110.2, "PW6B95-D3(BJ)": -107.8, "PBE0-D3(BJ)": -108.7, "r²SCAN-D4": -111.1, "CCSD(T)": -132.5, "range": "24.7 kJ/mol, 22% of their mean size", "signs": "agree"}, "of_which_zero_point_kJ_mol": -7.4, "reaction_entropy_at_298_K_J_mol_K": -36.8, "ωB97M-V_reaction_free_energy_at_1_bar_kJ_mol": {"100 °C": -96.4, "200 °C": -92.8, "300 °C": -89.3, "400 °C": -86.0}, "paths": [{"whole_spin": "singlet", "tries": 88, "path": "The lowest found. A lower one may exist.", "stages": [{"saddle_between": "the reactants' complex and the products' complex, by descents on the potential, whose saddle is like this one", "imaginary_mode_cm-1": "695i", "enthalpy_over_the_free_reactants_at_298_K_kJ_mol": {"ωB97M-V": -140.8, "PW6B95-D3(BJ)": -139.3, "PBE0-D3(BJ)": -148.9, "r²SCAN-D4": -158.4, "CCSD(T)": -162.4, "range": "23.1 kJ/mol, 15% of their mean size", "signs": "agree"}, "of_which_zero_point_kJ_mol": -4.6, "entropy_at_298_K_J_mol_K": -194.7, "parting": ["Rh–Cl 2.51 Å, order 0.45", "H–N 1.46 Å, order 0.21"], "forming": ["Rh–N 1.97 Å, order 0.80; summed over that group's 2 donor atoms, 1.32", "H–Cl 1.43 Å, order 0.70"], "charge_on_the_first_reactants_atoms_e": -0.39, "structure_Å": "Rh 0.00 0.00 0.00; Cl -0.21 -1.17 1.88; Cl -2.24 -0.16 -0.31; Cl 2.36 0.61 0.61; C -0.87 1.07 -2.79; H -1.05 0.13 -3.31; H -1.77 1.34 -2.23; H -0.59 1.86 -3.51; N 0.25 0.87 -1.85; C 1.51 0.59 -2.58; H 2.33 0.43 -1.88; H 1.35 -0.32 -3.17; H 1.74 1.43 -3.25; N 0.35 1.76 -0.81; H 1.61 1.61 -0.09; H -0.46 2.39 -0.77"}], "lowest_complexes_found": [{"what": "the reactants' complex", "enthalpy_over_the_free_reactants_at_298_K_kJ_mol": {"ωB97M-V": -192.4, "PW6B95-D3(BJ)": -182.8, "PBE0-D3(BJ)": -189.2, "r²SCAN-D4": -191.9, "range": "9.6 kJ/mol, 5% of their mean size", "signs": "agree"}, "entropy_at_298_K_J_mol_K": -194.8, "parting": ["Rh–Cl 2.32 Å, order 0.78", "H–N 1.01 Å, order 0.92"], "forming": ["Rh–N 1.96 Å, order 0.69; summed over that group's 2 donor atoms, 1.15", "H–Cl 2.91 Å, order 0.02"], "charge_on_the_first_reactants_atoms_e": -0.59}]}], "rates": {"°C": [100, 200, 300, 400], "log10_rate_constant_cm3_per_molecule_and_s": {"ωB97M-V": [-9.5, -9.4, -9.4, -9.4], "PW6B95-D3(BJ)": [-9.5, -9.4, -9.4, -9.4], "PBE0-D3(BJ)": [-9.5, -9.4, -9.4, -9.4], "r²SCAN-D4": [-9.5, -9.4, -9.4, -9.4], "CCSD(T)": [-9.5, -9.4, -9.4, -9.4], "range": [0.0, 0.0, 0.0, 0.0]}, "ωB97M-V_log10_chance_per_collision": [0.0, 0.0, 0.0, 0.0], "ωB97M-V_limited_at_300_°C_by": "the reactants' meeting, so this is only a ceiling, and the need to line up can make the real rate far lower", "ωB97M-V_tunnelling_factor_at_the_highest_saddle": [1.0, 1.0, 1.0, 1.0]}, "doubts": ["Some of these results are doubtful; see the notes after them."], "notes_on_the_results": {"doubts": ["RhCl3 is lower as a triplet in PW6B95-D3(BJ) (3 kJ/mol) and PBE0-D3(BJ) (10 kJ/mol) and r²SCAN-D4 (23 kJ/mol), but every method's values are for the singlet.", "RhCl3 is lower as a quintet in r²SCAN-D4 (11 kJ/mol), but every method's values are for the singlet.", "Its highest saddle lies below the free reactants in electronic energy, where transition-state theory overstates the rate. No barrier was sought on the way into the complex before it."]}, "run_times": ["search over shapes, conformers and spins, with the learned potential OrbMol-v2, 4 runs (2 to 14 atoms): 10 to 101 s each on 4 vCPUs (AMD EPYC, Intel Xeon).", "ωB97X-D3(BJ) relaxations and vibrations, and single points in four functionals, in PySCF, 2 runs (4 to 14 atoms): 2,170 to 2,629 s each on 16 vCPUs (AMD EPYC).", "ωB97X-D3(BJ) relaxations and vibrations, and single points in four functionals, in PySCF, 2 runs (2 to 12 atoms): 8 to 291 s each on 4 vCPUs (AMD EPYC).", "search for a reaction's path, with the learned potential OrbMol-v2 (16 atoms): 309 s on 16 vCPUs (Intel Xeon).", "ωB97X-D3(BJ) saddle search and vibrations, and single points in four functionals, in PySCF (16 atoms): 899 s on 8 vCPUs (AMD EPYC).", "ωB97X-D3(BJ) relaxation of a complex, its vibrations, and single points in four functionals, in PySCF (16 atoms): 1,649 s on 8 vCPUs (AMD EPYC).", "CCSD(T) in a triple-zeta basis, and MP2 in that and a quadruple-zeta one, in PySCF (16 atoms): 7,741 s on 32 vCPUs (AMD EPYC).", "CCSD(T) in a triple-zeta basis, and MP2 in that and a quadruple-zeta one, in PySCF, 2 runs (4 to 12 atoms): 357 to 411 s each on 8 vCPUs (AMD EPYC).", "CCSD(T) in a triple-zeta basis, and MP2 in that and a quadruple-zeta one, in PySCF (14 atoms): 1,842 s on 16 vCPUs (AMD EPYC).", "CCSD(T) in a triple-zeta basis, and MP2 in that and a quadruple-zeta one, in PySCF (2 atoms): 4 s on 4 vCPUs (AMD EPYC)."]}